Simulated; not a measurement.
{"title": "Ordered monolayers of R–NH₂ (R = dodecyl) on bare Ru(0001)", "method": "Plane-wave PAW DFT in VASP 6.6.1, at 0 K with no vibrations. rev-vdW-DF2 relaxed the structures, and r²SCAN+rVV10, optB88-vdW and BEEF-vdW are single points on those. The three vdW-DFs use VASP's recommended PAW datasets at 500 eV, and r²SCAN+rVV10 harder ones at 600 eV. The single points have real-space projectors, a dipole correction and on a metal a finer mesh of k-points than the relaxations. Smearing is Gaussian, of 0.15 eV on a metal and otherwise 0.03, and energies are extrapolated to none. At each density, rigid molecules with extended chains were packed from random starts, the learned potential PET-MAD-S with D3 relaxed and varied the best of those, and DFT relaxed the lowest few. The free molecule is the lowest of up to four conformers, with its chain extended.", "known_errors": "This kind of calculation missed our marks against measured monolayers, each of which was compared at its measured density, or else at the one with the lowest energy per molecule. For 33 layers the change of work function was off by 0.5 to 0.6 eV (69 to 87%, by the functional), mostly too negative, which is about as poor as guessing one value. Only 8 of those were measured from a clean face, and there rev-vdW-DF2 was off by 0.4 eV (56%). The tilts of 22 were off by 23° (109%), mostly too large. The thicknesses of 13 were off by 18%, and the densities of 18 by 19%, both mostly too small. The energies are unchecked. A second, harder search of 55 random layers found a packing over 0.1 eV lower for 3 of them, by up to 0.3 eV (16%). It moved their changes of work function, which depend strongly on the packing, by about 0.14 eV (12%) on average, and by up to 1.6 eV. Finer k-points moved 16 layers' energies by at most 0.02 eV (0.3% on average). The layer is a perfect crystal with at most three molecules in its cell, on a flat face. So small a cell can space the heads unevenly, which overstates a layer's crowding. A real layer has disordered chains, domains and pinholes, and may rebuild the face, as thiolates do on Cu, Ag and Au by binding adatoms. The search started from the stated form of the head, with acidic protons free to move, so another form may be lower. No barrier to forming the layer, or to its falling apart, was calculated. The energies leave out the entropy that a gas loses on binding, and any solvent, so they don't by themselves say which density forms. ", "face": {"name": "bare Ru(0001)", "made": "The slab was cut from the bulk crystal, with 4 atomic layers. The lowest 2 are held at the bulk's places. It keeps the lattice constants of r²SCAN+rVV10, and was relaxed again in each layer's own cell."}, "molecule": {"formula": "C₁₂H₂₇N", "smiles": "NCCCCCCCCCCCC", "R": "dodecyl"}, "equation": "R–NH₂ → RNH₂*", "notation": "* marks what is on the face, and a negative energy is downhill from the clean face and the gas. A tilt is from the face's normal, and the thickness runs from the clean face's highest atom to each molecule's highest, both other than H, and is averaged over the cell's molecules. The change of work function is that of the vacuum level over the face, against that under the slab.", "layers": [{"molecules_per_nm²": 5.29, "area_per_molecule_Å²": 18.9, "molecules_in_the_cell": 1, "k_points": "10×10", "energy_of_the_equation_per_molecule_eV": {"rev-vdW-DF2": -1.92, "r²SCAN+rVV10": -1.98, "optB88-vdW": -2.29, "BEEF-vdW": -1.48}, "energy_per_area_in_rev-vdW-DF2_eV_per_nm²": -10.1, "change_of_work_function_eV": {"rev-vdW-DF2": -3.2, "r²SCAN+rVV10": -3.26, "optB88-vdW": -3.18, "BEEF-vdW": -3.12}, "work_function_of_the_clean_slab_eV": {"rev-vdW-DF2": 5.35, "r²SCAN+rVV10": 5.16, "optB88-vdW": 5.31, "BEEF-vdW": 5.23}, "tilt_of_each_tail_degrees": [4], "thickness_Å": 17.3, "gauche_bonds_within_the_cell's_tails": 0, "each_molecule's_bonds_to_the_face_Å": ["N–Ru 2.22"], "packings_relaxed_with_the_potential": 61, "DFT's_other_packings_above_it_eV_per_molecule": [0.08, 0.11]}, {"molecules_per_nm²": 4.54, "area_per_molecule_Å²": 22.0, "molecules_in_the_cell": 2, "k_points": "5×9", "energy_of_the_equation_per_molecule_eV": {"rev-vdW-DF2": -1.98, "r²SCAN+rVV10": -2.12, "optB88-vdW": -2.37, "BEEF-vdW": -1.32}, "energy_per_area_in_rev-vdW-DF2_eV_per_nm²": -9.0, "change_of_work_function_eV": {"rev-vdW-DF2": -2.85, "r²SCAN+rVV10": -2.91, "optB88-vdW": -2.85, "BEEF-vdW": -2.78}, "work_function_of_the_clean_slab_eV": {"rev-vdW-DF2": 5.34, "r²SCAN+rVV10": 5.16, "optB88-vdW": 5.32, "BEEF-vdW": 5.23}, "tilt_of_each_tail_degrees": [39, 40], "thickness_Å": 14.1, "gauche_bonds_within_the_cell's_tails": 0, "each_molecule's_bonds_to_the_face_Å": ["N–Ru 2.24", "N–Ru 2.21"], "packings_relaxed_with_the_potential": 80, "DFT's_other_packings_above_it_eV_per_molecule": [0.0, 0.03]}, {"molecules_per_nm²": 3.97, "area_per_molecule_Å²": 25.2, "molecules_in_the_cell": 1, "k_points": "8×9", "energy_of_the_equation_per_molecule_eV": {"rev-vdW-DF2": -2.07, "r²SCAN+rVV10": -2.21, "optB88-vdW": -2.46, "BEEF-vdW": -1.41}, "energy_per_area_in_rev-vdW-DF2_eV_per_nm²": -8.2, "change_of_work_function_eV": {"rev-vdW-DF2": -2.68, "r²SCAN+rVV10": -2.73, "optB88-vdW": -2.67, "BEEF-vdW": -2.6}, "work_function_of_the_clean_slab_eV": {"rev-vdW-DF2": 5.34, "r²SCAN+rVV10": 5.17, "optB88-vdW": 5.32, "BEEF-vdW": 5.23}, "tilt_of_each_tail_degrees": [47], "thickness_Å": 12.4, "gauche_bonds_within_the_cell's_tails": 0, "each_molecule's_bonds_to_the_face_Å": ["N–Ru 2.23"], "packings_relaxed_with_the_potential": 69, "DFT's_other_packings_above_it_eV_per_molecule": [0.0, 0.02]}], "between_the_densities": {"molecules_per_nm²_with_the_lowest_energy_per_molecule": {"rev-vdW-DF2": 3.97, "r²SCAN+rVV10": 3.97, "optB88-vdW": 3.97, "BEEF-vdW": 5.29}, "one_density_is_within_0.05_eV_of_the_lowest_in_every_method": false, "energy_of_each_added_molecule_eV": {"from 3.97 to 4.54 per nm²": {"rev-vdW-DF2": -1.4, "r²SCAN+rVV10": -1.5, "optB88-vdW": -1.8, "BEEF-vdW": -0.7}, "from 4.54 to 5.29 per nm²": {"rev-vdW-DF2": -1.5, "r²SCAN+rVV10": -1.1, "optB88-vdW": -1.8, "BEEF-vdW": -2.5}}, "note": "An added molecule's energy is a small difference between two layers, which magnifies their errors several times."}, "structure_of_one_layer": {"molecules_per_nm²": 4.54, "cell_Å": [[-9.44, 2.336, 0.0], [0.0, -4.671, 0.0], [0.0, 0.0, 42.0]], "atoms_Å": ["Ru -6.74 -0.78 1.00 held", "Ru -5.39 -1.56 3.13 held", "Ru -6.74 -0.78 5.27", "Ru -5.39 -1.56 7.32", "Ru -8.09 1.56 1.00 held", "Ru -6.74 0.78 3.13 held", "Ru -8.09 1.55 5.26", "Ru -6.71 0.76 7.32", "Ru -4.05 -0.78 1.00 held", "Ru -2.70 -1.56 3.13 held", "Ru -4.04 -0.78 5.27", "Ru -2.70 -1.58 7.41", "Ru -5.39 -3.11 1.00 held", "Ru -4.05 0.78 3.13 held", "Ru -5.39 -3.12 5.25", "Ru -4.07 0.78 7.32", "Ru -1.35 -0.78 1.00 held", "Ru 0.00 -1.56 3.13 held", "Ru -1.35 -0.78 5.27", "Ru -0.01 -1.57 7.32", "Ru -2.70 -3.11 1.00 held", "Ru -1.35 -3.89 3.13 held", "Ru -2.69 -3.12 5.26", "Ru -1.34 -3.89 7.32", "Ru 0.00 -3.11 1.00 held", "Ru -8.09 -1.56 3.13 held", "Ru -0.00 -3.11 5.26", "Ru -8.09 -1.56 7.40", "N -2.74 -1.26 9.63", "C -2.55 -2.28 10.69", "C -3.86 -2.74 11.30", "C -3.64 -3.62 12.53", "C -4.92 -4.00 13.27", "C -4.65 -4.87 14.50", "C -5.90 -5.23 15.30", "C -5.61 -6.11 16.51", "C -6.86 -6.49 17.31", "C -6.57 -7.38 18.51", "C -7.82 -7.76 19.31", "C -7.52 -8.62 20.54", "C -8.78 -8.98 21.33", "H -1.97 -0.57 9.64", "H -3.61 -0.74 9.77", "H -2.00 -3.13 10.25", "H -1.91 -1.85 11.50", "H -4.45 -1.84 11.60", "H -4.47 -3.26 10.53", "H -3.11 -4.54 12.22", "H -2.96 -3.10 13.23", "H -5.44 -3.07 13.58", "H -5.60 -4.52 12.58", "H -3.93 -4.34 15.17", "H -4.14 -5.80 14.19", "H -6.62 -5.74 14.64", "H -6.40 -4.30 15.64", "H -5.10 -7.03 16.18", "H -4.90 -5.60 17.18", "H -7.58 -7.00 16.63", "H -7.37 -5.57 17.65", "H -6.06 -8.30 18.17", "H -5.86 -6.87 19.18", "H -8.53 -8.30 18.65", "H -8.35 -6.84 19.63", "H -7.00 -9.54 20.22", "H -6.81 -8.08 21.19", "H -9.50 -9.54 20.70", "H -8.54 -9.61 22.20", "H -9.29 -8.08 21.70", "N -7.95 -1.83 9.59", "C -8.06 -0.73 10.56", "C -7.99 -1.22 12.01", "C -9.13 -2.14 12.43", "C -9.00 -2.60 13.89", "C -10.12 -3.54 14.34", "C -9.96 -3.98 15.80", "C -11.08 -4.91 16.28", "C -10.92 -5.34 17.73", "C -12.04 -6.25 18.22", "C -11.91 -6.66 19.69", "C -13.06 -7.55 20.17", "C -12.96 -7.93 21.64", "H -8.68 -2.54 9.73", "H -7.04 -2.30 9.67", "H -7.25 -0.02 10.34", "H -9.02 -0.21 10.36", "H -7.02 -1.74 12.17", "H -7.97 -0.34 12.68", "H -10.10 -1.63 12.29", "H -9.16 -3.04 11.78", "H -8.03 -3.10 14.03", "H -8.98 -1.71 14.55", "H -10.14 -4.43 13.69", "H -11.10 -3.04 14.21", "H -9.93 -3.09 16.45", "H -8.99 -4.49 15.92", "H -12.06 -4.40 16.15", "H -11.12 -5.81 15.63", "H -10.87 -4.44 18.38", "H -9.95 -5.85 17.86", "H -13.02 -5.74 18.07", "H -12.08 -7.16 17.59", "H -11.86 -5.75 20.32", "H -10.95 -7.18 19.84", "H -14.01 -7.02 19.98", "H -13.09 -8.46 19.54", "H -12.97 -7.03 22.28", "H -13.79 -8.58 21.95", "H -12.02 -8.47 21.85"]}, "run_times": ["rev-vdW-DF2 relaxation of a molecule in VASP, with the learned potential PET-MAD-S choosing the steps, 2 runs (40 atoms): 335 to 375 s each on 32 vCPUs (AMD EPYC).", "single points of a molecule in VASP, in rev-vdW-DF2, optB88-vdW, BEEF-vdW (40 atoms): 439 s on 32 vCPUs (AMD EPYC).", "single points of a molecule in VASP, in r²SCAN+rVV10 (40 atoms): 391 s on 32 vCPUs (AMD EPYC).", "search over packings with the learned potential PET-MAD-S and D3, 2 runs (52 to 56 atoms): 221 to 266 s each on 16 vCPUs (AMD EPYC).", "rev-vdW-DF2 relaxation in VASP, with the learned potential PET-MAD-S choosing the steps, 10 runs (52 to 108 atoms): 1,210 to 7,860 s each on 32 vCPUs (AMD EPYC, Intel Xeon).", "rev-vdW-DF2 relaxation in VASP, with the learned potential PET-MAD-S choosing the steps, 7 runs (12 to 28 atoms): 694 to 3,980 s each on 16 vCPUs (AMD EPYC, Intel Xeon).", "single points in VASP, in rev-vdW-DF2, optB88-vdW, BEEF-vdW, 4 runs (52 to 108 atoms): 2,393 to 6,102 s each on 32 vCPUs (AMD EPYC).", "single points in VASP, in r²SCAN+rVV10, 6 runs (12 to 108 atoms): 1,396 to 8,975 s each on 32 vCPUs (AMD EPYC, Intel Xeon).", "single points in VASP, in rev-vdW-DF2, with spin, 3 runs (52 to 108 atoms): 546 to 2,423 s each on 32 vCPUs (AMD EPYC, Intel Xeon).", "single points in VASP, in rev-vdW-DF2, optB88-vdW, BEEF-vdW, 4 runs (12 to 28 atoms): 1,939 to 6,233 s each on 16 vCPUs (AMD EPYC).", "search over packings with the learned potential PET-MAD-S and D3 (108 atoms): 714 s on 32 vCPUs (AMD EPYC)."]}